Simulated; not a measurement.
{"formula": "AgScW2O8", "space_group": "C2/c", "property": "orbital make-up of the electronic states", "method": {"name": "r²SCAN, with Löwdin's projections of the states", "program": "our DFT code", "known_error": "In our tests on 61 crystals, our DFT code and VASP agreed within 0.05 eV on a centre and 1 point on a share nine times in ten, but another choice of orbitals often changes a share by 10 to 60% of itself, and typically moves a centre by 0.1 eV, or by 0.3 for an early metal's d and 0.7 for a metal's p."}, "notes": ["Our DFT code projects the states on free atoms' orbitals, made orthogonal by Löwdin's method, and our own script averages over energy, so counts and shares are approximate.", "A shell's centre is the mean energy of the middle 80% of its filled states, over all its element's atoms, and its marks are the means around their 10% and 90% points. Its count includes its share of the bonds, so a formally empty shell has one too.", "What a shell has below the lowest energy that is counted, as in the 2s bands of N, O and F, is left out, so its count can be short.", "Energies are from the valence-band top, and states are counted down to −12 eV. A shell may have gaps between its marks, so its centre is a mean and needn't be a level. Weight in a distant band can pull a mark far out, and the centre too.", "The shares of the highest filled and the lowest empty state are means over any states that are degenerate with them. Those within 0.3 eV can differ, since a flatter band nearby can outweigh that state.", "The rest of the states lies in shells that aren't named, such as most elements' outer s, or in no orbital, as between the atoms. Most metals' empty p shells aren't projected on, so their neighbours' counts and shares take in part of that weight.", "The d shell of Sc is wide enough to take in part of the neighbours' states, so its weight in the filled states can be too high.", "These states are calculated without spin–orbit coupling, which would split W 5d.", "The remaining notes are on the crystal's structure and ground state.", "r²SCAN puts Cu's and Ag's filled d levels too high, so such a compound's gap is typically 0.8 to 1.5 eV too narrow, and can close."], "structure": {"cell": {"a": 9.889, "b": 11.851, "c": 5.044, "beta": 90.28}, "sites": [["Ag", "4e", 0, 0.1498, 0.25], ["Sc", "4e", 0, 0.6675, 0.25], ["W", "8f", 0.246, 0.4111, 0.2594], ["O", "8f", 0.1197, 0.3279, 0.0941], ["O", "8f", 0.135, 0.1932, 0.638], ["O", "8f", 0.138, 0.4387, 0.5722], ["O", "8f", 0.1575, 0.0398, 0.0387]], "relaxed_in": "r²SCAN", "starting_structure": "a guess, made by putting other elements into another crystal's structure, and relaxing or resizing it with learned potentials"}, "values": {"filled_shells": {"Ag 4d": {"electrons_per_atom": 9.8, "centre_eV": -1.31, "lower_mark_eV": -3.5, "upper_mark_eV": -0.2}, "Sc 3d": {"electrons_per_atom": 1.1, "centre_eV": -4.16, "lower_mark_eV": -6.1, "upper_mark_eV": -2.1}, "W 5d": {"electrons_per_atom": 3.1, "centre_eV": -5.3, "lower_mark_eV": -6.5, "upper_mark_eV": -2.8}, "O 2p": {"electrons_per_atom": 4.9, "centre_eV": -3.68, "lower_mark_eV": -6.1, "upper_mark_eV": -1.7}}, "shares_within_0.3_eV_of_the_valence_band_top_percent": {"Ag 4d": 61, "O 2p": 33, "W 5d": 3, "Sc 3d": 1, "the rest": 3}, "shares_within_0.3_eV_of_the_conduction_band_bottom_percent": {"W 5d": 65, "O 2p": 16, "Sc 3d": 12, "Ag 4d": 1, "the rest": 6}, "shares_of_the_highest_filled_state_percent": {"Ag 4d": 58, "O 2p": 39, "W 5d": 1, "the rest": 2}, "shares_of_the_lowest_empty_state_percent": {"W 5d": 68, "O 2p": 13, "Sc 3d": 12, "the rest": 7}}, "ground_state": {"method": "r²SCAN", "program": "our DFT code", "energy_above_hull_meV_per_atom": 0, "magnetic_order": "none"}, "run_times": {"this_property": ["Our DFT code, r²SCAN single point with density of states (24 atoms, 80 k-points, 704-point k-mesh for the density of states): 54 s on 16 vCPUs (AMD EPYC)."]}}